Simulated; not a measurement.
{"material": "C2/m TaSb₂(10-1) on C2/m ZnV₂O₆(10-1)", "family": "metals on semiconductors and insulators", "design": {"substrate": "ZnV2O6", "film": "TaSb2", "fit": 1}, "method": "One abrupt interface between two stoichiometric slabs in vacuum, at 0 K, with the film strained to the substrate. Indices are on the axes of each space group's standard setting. Each crystal was relaxed beforehand in r²SCAN+rVV10 in VASP. The learned potential PET-MAD ranked its faces and endings, and with D3 chose the arrangement, and but for magnetic metals and some other magnets set the film's thinning and inner displacements and each slab's far face, which DFT holds as they are. r²SCAN+rVV10 in our DFT code (PAW, 480 eV, dipole correction) relaxed up to 6 Å on each side of the interface, and the same atoms of each slab alone, for up to three pairs of endings. The values are those of the pair with the highest work of separation less the cost of its two cuts, which is the potential's less what the bare slabs gain in DFT. Band edges are those of the unstrained bulk crystals in HSE06, plus any spin–orbit shift from r²SCAN in VASP, lined up by the atoms' potentials in each slab's middle, and followed to the interface along any field there.", "check_against_measurements": {"summary": "The barriers were compared with published measurements on 249 pairs, whatever face was measured and with a pair's two barriers related by its measured gap, and were 0.45 eV off for electrons and 0.53 for holes (root mean square), with the largest misses on wide gaps. Their differences between two substrates under one metal beat predicting none, though for electrons only narrowly without the gaps of over 5 eV, but those between two metals on one substrate didn't: they were 0.44 eV off against 0.38, though 70% of those measured at 0.2 eV or more had the right sign. The works were compared with those of 62 pairs, mostly from liquid drops on ceramics or glass and then raised by 28% (the median by which the solid metals' calculated surface energies exceed their liquids' measured surface tensions), and were 0.76 J/m² too high on average, most of all on nitrides, SiC and diamond, and their differences were worse than predicting none (1.04 against 0.54 J/m²). The dipole is unchecked. Where two metals' barriers were calculated to differ by 0.65 eV or more, the measured difference was typically a third of that, so a ranking of metals is the calculation's, and may not hold in real contacts. The 25 electron barriers that were calculated at 0.6 eV or less, with 1.5 eV or more for holes, were 0.5 eV too low on average. About a fifth of the library was added after this comparison: most of its magnets, ordered alloys and semimetals, every crystal of over 24 atoms, and those with Pr, Nd or a noble gas. Eleven electron barriers with those metals, seven of them Cr's, were then 0.77 eV off, or 0.43 without Cr on BN, which was 2.2 eV too low. Three more were stopped unfinished.", "properties": {"electron barrier": {"bar": "missed, with an error in a change of substrate of 0.63 eV, against a bar of 0.40 and 1.31 for predicting no change", "least_change_taken_as_resolved": "0.65 eV"}, "hole barrier": {"bar": "missed, with an error in a change of substrate of 0.80 eV, against a bar of 0.40 and 1.71 for predicting no change", "least_change_taken_as_resolved": "0.8 eV"}}, "failed": {"a barrier's change between two metals on one substrate": "an error of 0.44 eV, against a bar of 0.40 and 0.38 for predicting no change", "work of separation": "an error in a change of 1.04 J/m², against a bar of 0.45 and 0.54 for predicting no change"}}, "known_limit": "Against measurements of liquid metals on crystals with a gap, this method's works of separation did worse than predicting no change. They are those of ideal, clean faces, and can be many times the measured ones, above all on diamond, SiC and nitrides. Our DFT code often warns that a k-mesh, which is shifted off Γ, lacks the crystal's symmetry. For 107 bulk crystals with that warning, the HSE06 gaps were within 0.1 eV of VASP's. Its effect on the slabs is untested.", "warnings": ["Nothing tests how far the two crystals would react in time, or whether this interface could be grown. Other faces, endings or oxygen contents can give very different values."], "caution": "Some of these results are doubtful; see the notes after them.", "substrate": {"formula": "ZnV2O6", "space_group": "C2/m", "lattice_lengths_A": [9.21, 3.495, 6.505], "face": "(10-1)", "cells_in_the_ending": 1, "outer_planes_before_relaxing": "O, O at 0.4 Å, VO at 0.9 Å, ZnV at 1.3 Å", "on_the_relaxed_bare_face": "each element's outermost atom lies at a depth of 0.0 Å for O, 0.7 Å for V and 1.1 Å for Zn", "hse06_gap_eV": 3.58, "r2scan_rvv10_gap_without_spin_orbit_coupling_eV": 2.41, "spin_orbit_coupling_included": true, "bare_ionisation_energy_eV": 8.52, "bare_electron_affinity_eV": 4.94}, "film": {"formula": "TaSb2", "space_group": "C2/m", "lattice_lengths_A": [10.245, 3.672, 8.328], "face": "(10-1)", "cells_in_the_ending": 1, "outer_planes_before_relaxing": "Sb, Sb at 0.7 Å, Ta at 1.3 Å, Ta at 1.9 Å", "on_the_relaxed_bare_face": "each element's outermost atom lies at a depth of 0.0 Å for Sb and 1.5 Å for Ta", "note": "The lattice lengths are the unstrained crystal's, and the bare levels the strained film's.", "bare_work_function_eV": 4.86}, "fit": "1 cell of TaSb₂(10-1) on 1 of ZnV₂O₆(10-1), with [010] along [010], in 31.4 Å² and 72 atoms; the film is strained by −4.2% and −4.8% in the plane and +3.3% along its normal", "values": {"electron_barrier_eV": 0.94, "hole_barrier_eV": 2.64, "work_of_separation_J_per_m2": 0.42, "shortest_distance_across_A": 2.79, "interface_dipole_eV": -1.03}, "standard_errors": {}, "definitions": {"electron_barrier_eV": "The substrate's conduction edge less the Fermi level.", "hole_barrier_eV": "The Fermi level less the substrate's valence edge.", "work_of_separation_J_per_m2": "The energy to part the interface into two relaxed slabs, with the film still strained.", "shortest_distance_across_A": "The shortest distance between an atom of the substrate and one of the film.", "interface_dipole_eV": "How far joining raises the film's levels against the substrate's, from where a common vacuum level puts them."}, "search": ["the learned potential PET-MAD, with D3's dispersion, relaxed 32 placings, and has a work of separation of 0.61 J/m² for this one", "ZnV₂O₆ ends, before relaxing and in one cell of its face, in O, O at 0.4 Å, VO at 0.9 Å, ZnV at 1.3 Å", "TaSb₂ ends, before relaxing and in one cell of its face, in Sb, Sb at 0.7 Å, Ta at 1.3 Å, Ta at 1.9 Å"], "other_endings": [], "bonding": "shortest distance across 2.79 Å (Sb–O, the film's atom first); contacts within 1.17 times their covalent radii and 0.7 Å of both atoms' shortest: Sb–Zn 3.2 per nm² at 2.90 Å", "structure": {"cell_A": [[3.495, 0.0, 0.0], [0.0, 8.976, 0.0], [0.0, 0.0, 44.8]], "symbols": "O O O V Zn V O O O O O O V Zn V O O O O O O V Zn V O O O O O O V Zn V O O O O O O V Zn V O O O O O O V Zn V O O O Sb Sb Ta Ta Sb Sb Sb Sb Ta Ta Sb Sb Sb Sb Ta Ta Sb Sb", "substrate_atoms": 54, "positions_from_the_learned_potential_A": [[1.78, 5.87, 7.01], [3.49, 3.95, 7.15], [1.8, 8.54, 7.54], [1.63, 3.99, 7.69], [3.49, 1.22, 8.06], [1.78, 7.05, 8.22], [1.76, 2.17, 7.8], [0.02, 6.85, 8.81], [1.65, 4.51, 9.24], [0.01, 0.5, 9.89], [1.76, 7.35, 10.3], [3.48, 2.96, 10.83], [0.0, 7.14, 10.85], [1.75, 4.26, 11.14], [3.49, 1.38, 11.32], [3.49, 5.58, 11.39], [1.75, 1.2, 11.87], [3.5, 8.1, 12.25], [1.75, 3.81, 13.0], [3.5, 1.74, 13.38], [1.75, 6.36, 13.86], [1.75, 1.59, 13.94], [3.5, 7.67, 14.17], [1.75, 4.78, 14.4], [1.75, 0.0, 14.47], [3.5, 4.62, 14.95], [1.75, 2.55, 15.33], [0.0, 7.24, 16.08], [1.75, 5.17, 16.46], [0.0, 0.81, 16.94], [0.0, 5.01, 17.01], [1.75, 2.12, 17.24], [3.5, 8.2, 17.47], [3.5, 3.43, 17.55], [1.75, 8.05, 18.02], [3.5, 5.98, 18.4], [1.75, 1.69, 19.15], [3.49, 8.59, 19.56], [1.75, 4.2, 20.03], [1.75, 8.4, 20.1], [3.49, 5.54, 20.25], [1.75, 2.63, 20.55], [1.75, 6.82, 20.6], [3.49, 2.44, 21.12], [1.74, 0.32, 21.54], [0.02, 5.21, 22.15], [1.74, 2.96, 22.62], [3.47, 7.59, 23.46], [3.49, 2.76, 23.17], [1.72, 8.77, 23.42], [0.02, 5.86, 23.65], [0.0, 1.24, 23.84], [1.73, 5.81, 24.26], [3.48, 3.88, 24.42], [1.73, 1.66, 37.79], [1.73, 5.41, 37.33], [3.48, 3.47, 36.2], [3.48, 0.66, 35.66], [1.73, 7.41, 35.33], [1.73, 2.34, 34.26], [3.48, 4.89, 33.71], [3.48, 8.64, 33.0], [1.73, 6.62, 32.32], [1.73, 3.71, 31.69], [3.48, 1.65, 31.05], [3.48, 5.43, 30.32], [1.73, 7.99, 29.79], [1.73, 2.89, 28.72], [3.48, 0.68, 28.36], [3.48, 6.85, 27.85], [1.73, 4.98, 26.76], [1.73, 8.65, 26.29]], "relaxed_positions_A": [[1.78, 5.87, 7.01], [3.49, 3.95, 7.15], [1.8, 8.54, 7.54], [1.63, 3.99, 7.69], [3.49, 1.22, 8.06], [1.78, 7.05, 8.22], [1.76, 2.17, 7.8], [0.02, 6.85, 8.81], [1.65, 4.51, 9.24], [0.01, 0.5, 9.89], [1.76, 7.35, 10.3], [3.48, 2.96, 10.83], [0.0, 7.14, 10.85], [1.75, 4.26, 11.14], [3.49, 1.38, 11.32], [3.49, 5.58, 11.39], [1.75, 1.2, 11.87], [3.5, 8.1, 12.25], [1.75, 3.81, 13.0], [3.5, 1.74, 13.38], [1.75, 6.36, 13.86], [1.75, 1.59, 13.94], [3.5, 7.67, 14.17], [1.75, 4.78, 14.4], [1.75, 0.0, 14.47], [3.5, 4.62, 14.95], [1.75, 2.55, 15.33], [0.0, 7.24, 16.08], [1.75, 5.17, 16.46], [0.0, 0.81, 16.94], [0.0, 5.01, 17.01], [1.75, 2.12, 17.24], [3.5, 8.2, 17.47], [3.5, 3.43, 17.55], [1.75, 8.05, 18.02], [3.5, 5.98, 18.4], [1.75, 1.69, 19.15], [3.5, 8.59, 19.55], [1.75, 4.23, 20.0], [1.75, 8.43, 20.11], [3.49, 5.57, 20.27], [1.75, 2.66, 20.54], [1.75, 6.84, 20.6], [3.49, 2.48, 21.1], [1.75, 0.34, 21.54], [0.01, 5.2, 22.15], [1.75, 2.97, 22.59], [3.48, 7.61, 23.4], [3.49, 2.79, 23.16], [1.73, 8.81, 23.46], [0.01, 5.89, 23.64], [0.0, 1.25, 23.81], [1.74, 5.86, 24.23], [3.49, 3.89, 24.42], [1.74, 1.6, 37.88], [1.74, 5.34, 37.42], [3.48, 3.4, 36.29], [3.48, 0.6, 35.75], [1.74, 7.34, 35.42], [1.74, 2.28, 34.35], [3.48, 4.82, 33.8], [3.48, 8.58, 33.09], [1.74, 6.56, 32.41], [1.74, 3.63, 31.78], [3.48, 1.59, 31.14], [3.48, 5.39, 30.41], [1.74, 7.97, 29.86], [1.74, 2.9, 28.89], [3.48, 0.67, 28.39], [3.48, 6.87, 27.91], [1.74, 4.86, 26.83], [1.74, 8.61, 26.35]], "largest_force_eV_per_A": 0.042}, "notes_on_the_results": {"warnings": ["TaSb₂ has few states at its Fermi level, which its faces, strain or doping can therefore move, and it's calculated without spin–orbit coupling."]}, "run_times": ["structure search with the learned potential PET-MAD and D3 (72 atoms): 194 s on 16 vCPUs (Intel Xeon).", "r²SCAN+rVV10 potentials and edges of a bulk crystal in our DFT code (9 atoms): 8 s on 16 vCPUs (AMD EPYC).", "HSE06 band edges of a bulk crystal in our DFT code (9 atoms): 9 s on 16 vCPUs (AMD EPYC).", "r²SCAN+rVV10 relaxation of a slab in our DFT code, 3 runs (18 to 72 atoms): 44 to 220 s each on 16 vCPUs (Intel Xeon).", "r²SCAN+rVV10 single point of a slab in our DFT code (72 atoms): 275 s on 60 vCPUs (AMD EPYC).", "r²SCAN+rVV10 single point of a slab in our DFT code, 2 runs (18 to 54 atoms): 123 to 135 s each on 16 vCPUs (AMD EPYC, Intel Xeon)."]}